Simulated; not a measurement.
{"series": "Adsorption of CoCp(CO)2 on fluorinated crystalline oxides", "what_changes": "the oxide", "about": "These values are gathered from the members' own records, and the series may have further members that aren't given here. A pair of members is compared in the methods that have both. The methods disagree on it if two put it in opposite orders, each by more than any stated margin, and it's otherwise too close to tell if one is within that margin. Signs are counted likewise. A percentage is null where the mean size is within the margin. Agreement between methods doesn't show that they're right.", "quantities": [{"quantity": "adsorption energy, in eV", "methods_and_checks": ["Plane-wave PAW DFT, with one adsorbate in a periodic slab's cell. A learned potential proposed the poses, r²SCAN+rVV10 relaxed the best, and the other functionals took its lowest structure, which they relaxed again on metals and left as it was elsewhere, so another form may be lower in them. Each value is for the lowest structure found in which the adsorbate stays whole, counted from the clean slab and the free adsorbate, and is negative for binding. A member that reacted in every start, or in effect in its lowest structure, is missing. Reactions weren't searched for and no barrier was calculated, so a member with no remark on a lower product may be only metastable too. Members can also differ in their cell, as each one's coverage shows, and unlike surfaces in their slab's thickness and in how fully they're ended."], "members": [{"member": "fluorinated α-Al₂O₃(0001), with 15.3 bridging F per nm²", "note": "0.7 per nm²; no bond to the surface; its class is unchecked against measurements", "r²SCAN+rVV10": -0.48, "rev-vdW-DF2": -0.39, "RPBE-D3": -0.46, "HSE06-D3": -0.56, "ωB97M-V": -0.51}, {"member": "α-cristobalite SiO₂(101) with 4.9 F per nm²", "note": "0.6 per nm²; no bond to the surface; its class is unchecked against measurements", "r²SCAN+rVV10": -0.61, "rev-vdW-DF2": -0.48, "RPBE-D3": -0.5, "HSE06-D3": -0.57, "ωB97M-V": -0.58}, {"member": "fluorinated anatase TiO₂(101), with 5.2 terminal F and 5.2 bridging F per nm²", "note": "0.9 per nm²; Co partly bonded to the surface's F at 2.24 Å; on a denser k-mesh than usual; this state may have a partly filled band, so its energy may depend more than usual on the coverage; its class is unchecked against measurements; its own record has a doubt", "r²SCAN+rVV10": -0.94, "rev-vdW-DF2": -0.6, "RPBE-D3": -0.62}, {"member": "fluorinated wurtzite ZnO(10-10), with 11.9 F per nm²", "note": "0.7 per nm²; Co bonded to the surface's Zn at 2.43 Å, with 1 Zn–O bond of the slab opened; counted from a metastable form of the clean slab; its class is unchecked against measurements", "r²SCAN+rVV10": -1.32, "rev-vdW-DF2": -1.13, "RPBE-D3": -1.09, "HSE06-D3": -1.15, "ωB97M-V": -1.28}, {"member": "fluorinated β-Ga₂O₃(010), with 2.9 terminal F and 8.7 bridging F per nm²", "note": "0.7 per nm²; Co bonded to the surface's Ga at 2.46 Å, with 1 Ga–F bond of the slab opened; counted from a metastable form of the clean slab; its class is unchecked against measurements", "r²SCAN+rVV10": -1.87, "rev-vdW-DF2": -1.59, "RPBE-D3": -1.42, "HSE06-D3": -1.67, "ωB97M-V": -1.85}, {"member": "fluorinated bixbyite Y₂O₃(111), with 3.1 bridging F per nm²", "note": "0.5 per nm²; O bonded to the surface's Y at 2.35 Å; its class is unchecked against measurements", "r²SCAN+rVV10": -1.28, "rev-vdW-DF2": -0.94, "RPBE-D3": -0.53, "HSE06-D3": -1.35, "ωB97M-V": -1.13}, {"member": "fluorinated monoclinic ZrO₂(-111), with 18.0 F per nm²", "note": "0.8 per nm²; O bonded to the surface's Zr at 2.39 Å, with 1 Zr–F bond of the slab opened; counted from a metastable form of the clean slab; its class is unchecked against measurements", "r²SCAN+rVV10": -0.9, "rev-vdW-DF2": -0.7, "RPBE-D3": -0.53, "HSE06-D3": -0.94, "ωB97M-V": -0.83}, {"member": "fluorinated bixbyite In₂O₃(111), with 3.4 bridging F per nm²", "note": "0.6 per nm²; O partly bonded to the surface's In at 2.58 Å; its class is unchecked against measurements", "r²SCAN+rVV10": -1.21, "rev-vdW-DF2": -0.84, "RPBE-D3": -0.74, "HSE06-D3": -1.08, "ωB97M-V": -1.1}, {"member": "fluorinated rutile SnO₂(110), with 4.7 terminal F and 4.7 bridging F per nm²", "note": "0.8 per nm²; Co bonded to the surface's F at 2.21 Å; on a denser k-mesh than usual; this state may have a partly filled band, so its energy may depend more than usual on the coverage; its class is unchecked against measurements; its own record has a doubt", "r²SCAN+rVV10": -1.55, "rev-vdW-DF2": -1.55, "RPBE-D3": -1.49}, {"member": "fluorinated monoclinic HfO₂(-111), with 18.3 F per nm²", "note": "0.8 per nm²; O bonded to the surface's Hf at 2.32 Å, with 2 Hf–F bonds of the slab opened; counted from a metastable form of the clean slab; its class is unchecked against measurements", "r²SCAN+rVV10": -0.95, "rev-vdW-DF2": -0.69, "RPBE-D3": -0.52, "HSE06-D3": -0.96, "ωB97M-V": -0.82}], "agreement": {"margin": 0.05, "all methods": {"on_each_member's_sign": {"agree": 10, "disagree": 0}, "on_each_pair's_order": {"agree": 32, "disagree": 6, "too_close_to_tell": 7}}, "rev-vdW-DF2 against r²SCAN+rVV10": {"on_each_member's_sign": {"agree": 10, "disagree": 0}, "on_each_pair's_order": {"agree": 40, "disagree": 0, "too_close_to_tell": 5}, "mean_difference": 0.22, "mean_absolute_difference_as_percent_of_the_mean_size": 19.8, "mean_absolute_difference_in_changes_between_members_as_percent_of_their_mean_size": 28.7}, "RPBE-D3 against r²SCAN+rVV10": {"on_each_member's_sign": {"agree": 10, "disagree": 0}, "on_each_pair's_order": {"agree": 32, "disagree": 3, "too_close_to_tell": 10}, "mean_difference": 0.321, "mean_absolute_difference_as_percent_of_the_mean_size": 28.9, "mean_absolute_difference_in_changes_between_members_as_percent_of_their_mean_size": 52.5}, "HSE06-D3 against r²SCAN+rVV10": {"on_each_member's_sign": {"agree": 8, "disagree": 0}, "on_each_pair's_order": {"agree": 25, "disagree": 0, "too_close_to_tell": 3}, "mean_difference": 0.0425, "mean_absolute_difference_as_percent_of_the_mean_size": 8.6, "mean_absolute_difference_in_changes_between_members_as_percent_of_their_mean_size": 25.3}, "ωB97M-V against r²SCAN+rVV10": {"on_each_member's_sign": {"agree": 8, "disagree": 0}, "on_each_pair's_order": {"agree": 25, "disagree": 0, "too_close_to_tell": 3}, "mean_difference": 0.065, "mean_absolute_difference_as_percent_of_the_mean_size": 6.7, "mean_absolute_difference_in_changes_between_members_as_percent_of_their_mean_size": 14.2}}}]}